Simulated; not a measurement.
{"formula": "Rb6CuF12", "space_group": "R-3", "property": "effective masses", "method": {"name": "r²SCAN without spin–orbit coupling or phonons, as the bare bands' conductivity masses, averaged over each edge's carriers at 300 K", "program": "The DFT code and BoltzTraP2 26.3.1"}, "notes": ["A carrier's mass is the harmonic mean over directions.", "The distance to the next band is the least at one k-point, among the states within 0.1 eV of the edge.", "A density-of-states mass is that of one band with both spins which would hold as many carriers.", "The moments are held in their order, which a real crystal may have lost at 300 K. Another order, even of nearly the same energy, can halve or double a heavy mass.", "Values are capped at 50 mₑ. A heavier mass is only rough, and the interpolation's noise can make it far too light.", "Coordinates of k are in the reciprocal axes of the conventional cell.", "The remaining notes are on the crystal's structure and ground state.", "r²SCAN can choose the wrong magnetic order, or give one to a crystal that really has none."], "caution": "Some of these results are doubtful; see the notes after them.", "structure": {"cell": {"a": 11.247, "c": 10.724}, "sites": [["Rb", "18f", 0.1009, 0.2742, 0.6657], ["Cu", "3a", 0, 0, 0], ["F", "18f", 0.1023, 0.2743, 0.3981], ["F", "18f", 0.0273, 0.1522, 0.8998]], "relaxed_in": "r²SCAN", "starting_structure": "a guess, made by putting other elements into a known structure and scaling its cell"}, "values": {"electron_mass_mₑ": 16, "electron_masses_by_direction_mₑ": {"in the ab plane": 20, "along c": 12}, "electron_density_of_states_mass_mₑ": 6.4, "effective_density_of_conduction_states_at_300_K_per_cm3": 4.1e+20, "conduction_bottom_at": "zone-boundary point k = (0, 1, 0.5)", "distance_to_the_next_conduction_band_of_its_spin_eV": 0.0, "distance_to_the_conduction_bottom_of_the_other_spin_eV": 1.46, "hole_mass_mₑ": "over 50", "hole_masses_by_direction_mₑ": {"in the ab plane": "over 50", "along c": "over 50"}, "hole_density_of_states_mass_mₑ": 23, "effective_density_of_valence_states_at_300_K_per_cm3": 2.8e+21, "valence_top_at": "zone-boundary point k = (0.5, 0, 0.5)", "distance_to_the_next_valence_band_of_its_spin_eV": 0.0, "distance_to_the_valence_top_of_the_other_spin_eV": 0.53}, "ground_state": {"method": "r²SCAN", "program": "dft", "energy_above_hull_meV_per_atom": 58, "magnetic_order": "ferrimagnetic", "kind_of_order_is_decided_in_this_method": false}, "notes_on_the_results": {"notes": ["Holes, whose edge lies at the zone-boundary point k = (0.5, 0, 0.5): 150 mₑ in the ab plane and 220 along c, with a harmonic mean of 170. Their density-of-states mass, that of one band with both spins which would hold as many carriers as all their valleys do, is 23.1 mₑ. At the edge's own wavevector, the next band of its spin lies 0.04 eV lower. Among the states within 0.1 eV of the edge, that vertical distance falls to zero. The other spin's edge lies about 0.53 eV lower.", "The gap of these bands, 0.85 eV, is well under HSE06's, 3.02, but HSE06 can overstate the gaps of such compounds, so either may be the nearer.", "The remaining notes are on the crystal's structure and ground state.", "The crystal's relaxation moved far from the starting structure.", "The magnetic order is undecided, since the lowest states are too close to rank with confidence.", "Without a U, the gap in r²SCAN of a compound with moments on an open d shell can be several times too narrow."], "on_the_method": {"known_error": "We have no test on magnets or on bands as narrow as its electrons' and holes', whose masses depend strongly on the functional, and whose real carriers often hop as small polarons."}}, "run_times": {"this_property": ["r²SCAN single point with band energies, 3 runs (19 atoms, 128 k-points, spin-polarised): from 2.3 min (bands at 1 k-point) to 3.9 min (bands at 87 k-points) on 4 vCPUs (Intel Xeon), summing to 8.8 min.", "r²SCAN single point with band energies, 2 runs (19 atoms, 128 k-points, bands at 320 k-points, spin-polarised): 53 to 59 s each on 16 vCPUs (Intel Xeon).", "BoltzTraP2, band interpolation and Boltzmann transport (19 atoms, 5 bands, 79 irreducible k-points): 3 s on 4 vCPUs (Intel Xeon).", "Together these used 65 vCPU-minutes."]}}